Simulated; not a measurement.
{"formula": "Mg2Pt3Al9", "space_group": "Cmcm", "property": "orbital make-up of the electronic states", "method": {"name": "r²SCAN, with Löwdin's projections of the states", "program": "our DFT code", "known_error": "In our tests on 61 crystals, our DFT code and VASP agreed within 0.05 eV on a centre and 1 point on a share nine times in ten, but another choice of orbitals often changes a share by 10 to 60% of itself, and typically moves a centre by 0.1 eV, or by 0.3 for an early metal's d and 0.7 for a metal's p."}, "notes": ["Our DFT code projects the states on free atoms' orbitals, made orthogonal by Löwdin's method, and our own script averages over energy, so counts and shares are approximate.", "A shell's centre is the mean energy of the middle 80% of its filled states, over all its element's atoms, and its marks are the means around their 10% and 90% points. Its count includes its share of the bonds, so a formally empty shell has one too.", "Energies are from the Fermi level, and states are counted down to −12 eV, or −17 for Al 3p. A shell may have gaps between its marks, so its centre is a mean and needn't be a level. Weight in a distant band can pull a mark far out, and the centre too.", "Densities of states are of both spins, and are converged to about 5%, except beside narrow peaks and in dips. Those at the Fermi level are averaged over about 0.1 eV, so beside a steep edge they take in its tail.", "The rest of the states lies in shells that aren't named, such as most elements' outer s, or in no orbital, as between the atoms. Most metals' empty p shells aren't projected on, so their neighbours' counts and shares take in part of that weight.", "These states are calculated without spin–orbit coupling, which would split Pt 5d."], "structure": {"cell": {"a": 12.958, "b": 7.512, "c": 9.365}, "sites": [["Mg", "8g", 0.1619, 0.166, 0.25], ["Pt", "4a", 0, 0, 0], ["Pt", "8e", 0.3296, 0, 0], ["Al", "4c", 0, 0.8722, 0.25], ["Al", "8f", 0, 0.3307, 0.066], ["Al", "8g", 0.1048, 0.5572, 0.25], ["Al", "16h", 0.1689, 0.1657, 0.5795]], "relaxed_in": "r²SCAN", "starting_structure": "a guess, made by putting other elements into another crystal's structure, and relaxing or resizing it with learned potentials"}, "values": {"filled_shells": {"Pt 5d": {"electrons_per_atom": 9.0, "centre_eV": -4.95, "lower_mark_eV": -6.4, "upper_mark_eV": -3.0}, "Al 3p": {"electrons_per_atom": 2.4, "centre_eV": -4.31, "lower_mark_eV": -8.6, "upper_mark_eV": -1.0}}, "states_at_the_fermi_level_per_eV_per_atom": 0.17, "mean_states_per_eV_per_atom_in_ranges_from_the_fermi_level": {"−1.5 to 0 eV": 0.26, "−0.3 to 0 eV": 0.18, "0 to 0.3 eV": 0.19, "0 to 1.5 eV": 0.24}, "shares_at_the_fermi_level_percent": {"Al 3p": 56, "Pt 5d": 10, "the rest": 34}, "states_at_the_fermi_level_per_eV_per_atom_of_its_element": {"Pt 5d": 0.08, "Al 3p": 0.15}}, "ground_state": {"method": "r²SCAN", "program": "our DFT code", "energy_above_hull_meV_per_atom": 28, "magnetic_order": "none"}, "notes_on_the_results": {"notes": ["Within 1.5 eV of the Fermi level the density of states, per eV and atom and averaged over about 0.1 eV, is highest (0.32) at the upper end of that range. Within 1.5 eV of the Fermi level it is lowest (0.17) at −0.05 eV."]}, "run_times": {"this_property": ["Our DFT code, r²SCAN single point with density of states (28 atoms, 144 k-points, 700-point k-mesh for the density of states): 51 s on 16 vCPUs (AMD EPYC)."]}}